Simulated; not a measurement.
{"material": "Pmc2₁ AlInN₂(110) [wurtzite (10-10)] on R-3m TlErS₂(0001)", "family": "junctions of semiconductors and insulators", "design": {"substrate": "TlErS2", "film": "AlInN2", "fit": 1}, "method": "One abrupt interface between two stoichiometric slabs in vacuum, at 0 K, with the film strained to the substrate. Indices are on the axes of each space group's standard setting. Each crystal was relaxed beforehand in r²SCAN+rVV10 in VASP. The learned potential PET-MAD ranked its faces and endings, and with D3 chose the arrangement, and but for magnetic metals and some other magnets set the film's thinning and inner displacements and each slab's far face, which DFT holds as they are. r²SCAN+rVV10 in our DFT code (PAW, 480 eV, dipole correction) relaxed up to 6 Å on each side of the interface, and the same atoms of each slab alone, for up to three pairs of endings. The values are those of the pair with the highest work of separation less the cost of its two cuts, which is the potential's less what the bare slabs gain in DFT. Band edges are those of the unstrained bulk crystals in HSE06, plus any spin–orbit shift from r²SCAN in VASP, lined up by the atoms' potentials in each slab's middle, and followed to the interface along any field there.", "check_against_measurements": {"summary": "The valence offsets were compared with published measurements on 103 pairs, whatever face was measured, and the conduction offsets on 40, many of them derived from measured gaps. They were 0.91 and 0.93 eV off (root mean square). Half of the valence offsets were within 0.38 eV, but 19 missed by over 1 eV, and the worst by 3.9 eV. Sorted afterwards, those with a face that is said to be made neutral by a partly filled plane, or with a warning of a field, did no better than predicting no change, and those with a gap of over 6 eV were about 1.2 eV off. The work and the dipole are unchecked. About a fifth of the library was added after this comparison: most of its magnets, ordered alloys and semimetals, every crystal of over 24 atoms, and those with Pr, Nd or a noble gas.", "properties": {"valence offset": {"bar": "missed, with a mean error in a change of 0.92 eV, against a bar of 0.35 and 1.76 for predicting no change", "least_change_taken_as_resolved": "0.95 eV"}, "conduction offset": {"bar": "missed, with a mean error in a change of 0.70 eV, against a bar of 0.35 and 1.42 for predicting no change", "least_change_taken_as_resolved": "0.95 eV"}}}, "known_limit": "Where our DFT code holds a lanthanide's 4f shell in the core, it uses pslibrary's PAW files with an added f projector. That projector was set by agreement with VASP, so a repeat in VASP isn't wholly independent.", "warnings": ["The 4f electrons of Er are held in the core, as for a trivalent atom, by pslibrary's PAW files with an added f projector that was set by agreement with VASP.", "AlInN₂ is a small ordered cell, which stands for a crystal whose mixed atoms are usually disordered. Its gap and band edges may differ from a random one's by a few tenths of an eV.", "Nothing tests how far the two crystals would react in time, or whether this interface could be grown. Other faces, endings or oxygen contents can give very different values."], "caution": "Some of these results are doubtful; see the notes after them.", "substrate": {"formula": "TlErS2", "space_group": "R-3m", "lattice_lengths_A": [3.945, 3.945, 22.409], "face": "(0001)", "cells_in_the_ending": 2, "outer_planes_before_relaxing": "Tl, S₂ at 2.3 Å", "on_the_relaxed_bare_face": "each element's outermost atom lies at a depth of 0.0 Å for Tl, 1.8 Å for S and 3.3 Å for Er", "hse06_gap_eV": 1.81, "r2scan_rvv10_gap_without_spin_orbit_coupling_eV": 1.59, "spin_orbit_coupling_included": true, "bare_ionisation_energy_eV": 4.16, "bare_electron_affinity_eV": 2.35}, "film": {"formula": "AlInN2", "space_group": "Pmc2_1", "lattice_lengths_A": [3.288, 5.762, 5.368], "face": "(110)", "cells_in_the_ending": 1, "outer_planes_before_relaxing": "AlInN₂, AlInN₂ at 1.0 Å, AlInN₂ at 2.9 Å", "on_the_relaxed_bare_face": "each element's outermost atom lies at a depth of 0.0 Å for N, 0.1 Å for In and 0.3 Å for Al", "note": "The lattice lengths are the unstrained crystal's, and the bare levels the strained film's.", "hse06_gap_eV": 2.51, "r2scan_rvv10_gap_without_spin_orbit_coupling_eV": 1.75, "spin_orbit_coupling_included": true, "bare_ionisation_energy_eV": 6.07, "bare_electron_affinity_eV": 3.55}, "fit": "3 cells of AlInN₂(110) on 8 of TlErS₂(0001), with [1-10] along [1-100], in 107.8 Å² and 264 atoms; the film is strained by +3.0% and −2.0% in the plane and −0.5% along its normal", "values": {"valence_offset_eV": -1.73, "conduction_offset_eV": -1.03, "work_of_separation_J_per_m2": 0.36, "shortest_distance_across_A": 2.96, "interface_dipole_eV": 0.17, "alignment": "staggered (type II), with the lower conduction edge in AlInN₂ and the higher valence edge in TlErS₂"}, "standard_errors": {}, "definitions": {"valence_offset_eV": "The film's valence edge less the substrate's.", "conduction_offset_eV": "The film's conduction edge less the substrate's.", "work_of_separation_J_per_m2": "The energy to part the interface into two relaxed slabs, with the film still strained.", "shortest_distance_across_A": "The shortest distance between an atom of the substrate and one of the film.", "interface_dipole_eV": "How far joining raises the film's levels against the substrate's, from where a common vacuum level puts them."}, "search": ["the learned potential PET-MAD, with D3's dispersion, relaxed 32 placings, and has a work of separation of 0.35 J/m² for this one", "TlErS₂(0001) is made neutral by a partly filled outer plane, and ends, before relaxing and in 2 cells of its face, in Tl, S₂ at 2.3 Å", "AlInN₂ ends, before relaxing and in one cell of its face, in AlInN₂, AlInN₂ at 1.0 Å, AlInN₂ at 2.9 Å", "AlInN₂'s indices are on its ordered cell's axes, and its (110) is the (10-10) face of its parent wurtzite", "the potential has no spin, and was given Y in place of Er"], "other_endings": [], "bonding": "shortest distance across 2.96 Å (N–Tl, the film's atom first); contacts within 1.17 times their covalent radii and 0.7 Å of both atoms' shortest: In–Tl 2.8 per nm² at 3.02–3.25 Å", "structure": {"cell_A": [[-5.918, -3.417, 0.0], [7.891, -13.667, 0.0], [0.0, 0.0, 56.0]], "symbols": "Tl S S Er Er S S Tl Tl S S Er Er S S Tl Tl S S Er Er S S Tl Tl S S Er Er S S Tl Tl S S Er Er S S Tl Tl S S Er Er S S Tl Tl S S Er Er S S Tl Tl S S Er Er S S Tl Tl S S Er Er S S Tl Tl S S Er Er S S Tl Tl S S Er Er S S Tl Tl S S Er Er S S Tl N In Al N N Al In N N In Al N N Al In N N In Al N N Al In N N In Al N N Al In N N In Al N N Al In N N In Al N N Al In N N In Al N N Al In N N In Al N N Al In N N In Al N N Al In N N In Al N N Al In N N In Al N N Al In N N In Al N N Al In N N In Al N N Al In N N In Al N N Al In N N In Al N N Al In N N In Al N N Al In N N In Al N N Al In N N In Al N N Al In N N In Al N N Al In N N In Al N N Al In N N In Al N N Al In N", "substrate_atoms": 96, "positions_from_the_learned_potential_A": [[1.88, -10.3, 6.94], [0.02, -11.37, 8.87], [3.91, -11.41, 8.8], [3.96, -9.1, 10.31], [1.96, -12.53, 10.38], [2.0, -10.23, 11.88], [5.89, -10.26, 11.85], [3.95, -11.39, 14.11], [-0.0, -11.39, 14.11], [1.97, -12.53, 16.36], [3.95, -9.11, 16.36], [5.92, -10.25, 17.84], [1.97, -10.25, 17.84], [3.95, -11.39, 19.32], [-0.0, -11.39, 19.32], [3.95, -9.11, 21.58], [1.97, -12.53, 21.58], [1.94, -10.26, 23.77], [0.0, -13.63, 23.77], [0.01, -11.42, 25.35], [3.97, -11.41, 25.29], [3.93, -9.11, 26.78], [1.99, -12.5, 26.85], [2.04, -10.1, 28.66], [-0.09, -6.88, 6.94], [-1.95, -7.95, 8.87], [1.94, -7.99, 8.8], [1.99, -5.68, 10.31], [-0.02, -9.12, 10.38], [0.03, -6.81, 11.88], [3.91, -6.85, 11.85], [1.97, -7.97, 14.11], [-1.97, -7.97, 14.11], [-0.0, -9.11, 16.36], [1.97, -5.69, 16.36], [3.95, -6.83, 17.84], [-0.0, -6.83, 17.84], [1.97, -7.97, 19.32], [-1.97, -7.97, 19.32], [1.97, -5.69, 21.58], [-0.0, -9.11, 21.58], [-0.02, -6.85, 23.77], [-1.92, -10.22, 23.79], [-1.99, -7.98, 25.32], [2.01, -7.96, 25.24], [1.96, -5.7, 26.77], [0.06, -9.06, 26.87], [0.05, -6.77, 28.53], [-2.07, -3.47, 6.94], [-3.92, -4.54, 8.87], [-0.04, -4.57, 8.8], [0.01, -2.27, 10.31], [-1.99, -5.7, 10.38], [-1.94, -3.39, 11.88], [1.94, -3.43, 11.85], [-0.0, -4.56, 14.11], [-3.95, -4.56, 14.11], [-1.97, -5.69, 16.36], [-0.0, -2.28, 16.36], [1.97, -3.42, 17.84], [-1.97, -3.42, 17.84], [-0.0, -4.56, 19.32], [-3.95, -4.56, 19.32], [-0.0, -2.28, 21.58], [-1.97, -5.69, 21.58], [-1.99, -3.45, 23.73], [-3.9, -6.85, 23.76], [-4.0, -4.56, 25.29], [0.01, -4.52, 25.26], [-0.02, -2.29, 26.74], [-1.94, -5.68, 26.82], [-2.05, -3.48, 28.76], [3.85, -13.72, 6.94], [2.0, -14.79, 8.87], [5.88, -14.82, 8.8], [5.93, -12.52, 10.31], [3.93, -15.95, 10.38], [3.98, -13.64, 11.88], [7.86, -13.68, 11.85], [5.92, -14.81, 14.11], [1.97, -14.81, 14.11], [3.95, -15.94, 16.36], [5.92, -12.53, 16.36], [7.89, -13.67, 17.84], [3.95, -13.67, 17.84], [5.92, -14.81, 19.32], [1.97, -14.81, 19.32], [5.92, -12.53, 21.58], [3.95, -15.94, 21.58], [3.9, -13.67, 23.74], [1.97, -17.07, 23.73], [1.94, -14.82, 25.34], [5.91, -14.8, 25.27], [5.89, -12.55, 26.75], [-3.95, -2.3, 26.73], [3.9, -13.75, 28.9], [-2.72, -1.7, 48.99], [4.08, -13.63, 49.0], [1.08, -15.42, 48.76], [7.73, -13.58, 49.06], [5.23, -11.99, 48.33], [4.2, -10.41, 48.25], [1.1, -12.18, 48.29], [2.17, -14.06, 48.12], [-1.22, -0.89, 46.32], [5.48, -12.74, 46.26], [2.49, -14.5, 46.24], [3.3, -16.18, 46.21], [0.78, -14.6, 45.47], [-0.26, -13.03, 45.38], [2.61, -11.34, 45.37], [3.63, -13.27, 45.3], [-5.71, -3.48, 43.51], [1.02, -15.31, 43.48], [3.95, -13.67, 43.44], [4.78, -15.35, 43.35], [2.24, -13.76, 42.63], [1.19, -12.2, 42.54], [4.09, -10.53, 42.5], [5.1, -12.45, 42.46], [-4.26, -2.64, 40.67], [2.48, -14.47, 40.63], [5.4, -12.83, 40.6], [6.24, -14.51, 40.51], [3.69, -12.92, 39.79], [2.65, -11.36, 39.7], [5.54, -9.69, 39.66], [6.56, -11.61, 39.62], [-2.8, -1.8, 37.83], [3.93, -13.63, 37.79], [6.85, -11.99, 37.75], [7.69, -13.67, 37.67], [5.15, -12.08, 36.95], [4.1, -10.52, 36.86], [1.08, -12.26, 36.81], [2.09, -14.19, 36.78], [-1.34, -0.94, 34.99], [5.4, -12.76, 34.93], [2.37, -14.56, 34.92], [3.21, -16.24, 34.81], [0.7, -14.66, 34.06], [5.56, -9.7, 34.05], [2.54, -11.39, 34.06], [3.52, -13.34, 34.0], [-5.85, -3.5, 32.16], [6.85, -11.89, 31.98], [3.79, -13.67, 32.11], [4.66, -15.35, 31.97], [2.17, -13.77, 31.21], [1.14, -12.35, 31.56], [3.98, -10.59, 31.23], [4.93, -12.44, 31.28], [-0.09, -6.26, 48.99], [-1.18, -4.52, 49.0], [-4.18, -6.31, 48.76], [2.47, -4.47, 49.06], [-0.03, -2.88, 48.33], [-1.06, -1.3, 48.25], [-4.16, -3.07, 48.29], [-3.09, -4.95, 48.12], [1.41, -5.45, 46.32], [0.22, -3.63, 46.26], [-2.77, -5.39, 46.24], [-1.96, -7.07, 46.21], [-4.48, -5.48, 45.47], [-5.52, -3.92, 45.38], [-2.65, -2.23, 45.37], [-1.63, -4.16, 45.3], [-3.08, -8.03, 43.51], [-4.24, -6.19, 43.48], [-1.31, -4.56, 43.44], [-0.48, -6.24, 43.35], [-3.02, -4.65, 42.63], [-4.07, -3.09, 42.54], [-1.17, -1.41, 42.5], [-0.16, -3.34, 42.46], [-1.63, -7.2, 40.67], [-2.78, -5.35, 40.63], [0.14, -3.72, 40.6], [0.98, -5.4, 40.51], [-1.57, -3.81, 39.79], [-2.61, -2.25, 39.7], [0.28, -0.58, 39.66], [1.3, -2.5, 39.62], [-0.17, -6.36, 37.83], [-1.33, -4.52, 37.79], [1.59, -2.88, 37.75], [2.43, -4.56, 37.67], [-0.11, -2.97, 36.95], [-1.16, -1.41, 36.86], [-4.18, -3.15, 36.81], [-3.17, -5.08, 36.78], [1.29, -5.5, 34.99], [0.14, -3.65, 34.93], [-2.89, -5.45, 34.92], [-2.05, -7.14, 34.82], [-4.56, -5.54, 34.06], [0.29, -0.59, 34.05], [-2.71, -2.29, 34.05], [-1.74, -4.22, 33.99], [-3.21, -8.08, 32.15], [-4.29, -6.22, 31.99], [-1.45, -4.59, 32.1], [-0.6, -6.27, 32.01], [-3.09, -4.65, 31.22], [-4.12, -3.24, 31.58], [-1.24, -1.53, 31.26], [-0.29, -3.37, 31.31], [2.54, -10.81, 48.99], [1.45, -9.07, 49.0], [-1.55, -10.86, 48.76], [5.1, -9.02, 49.06], [2.6, -7.43, 48.33], [1.57, -5.86, 48.25], [-1.53, -7.62, 48.29], [-0.46, -9.5, 48.12], [4.04, -10.0, 46.32], [2.85, -8.18, 46.26], [-0.14, -9.95, 46.24], [0.67, -11.63, 46.21], [-1.85, -10.04, 45.47], [-2.89, -8.47, 45.38], [-0.02, -6.78, 45.37], [1.0, -8.71, 45.3], [-0.45, -12.59, 43.51], [-1.61, -10.75, 43.48], [1.32, -9.12, 43.44], [2.15, -10.79, 43.35], [-0.39, -9.2, 42.63], [-1.44, -7.65, 42.54], [1.46, -5.97, 42.5], [2.47, -7.89, 42.46], [1.0, -11.75, 40.67], [-0.15, -9.91, 40.63], [2.77, -8.28, 40.6], [3.61, -9.95, 40.51], [1.06, -8.36, 39.79], [0.02, -6.81, 39.7], [2.91, -5.13, 39.66], [3.93, -7.06, 39.62], [2.46, -10.91, 37.83], [1.3, -9.07, 37.79], [4.22, -7.44, 37.75], [5.06, -9.11, 37.67], [2.52, -7.52, 36.95], [1.47, -5.97, 36.86], [-1.55, -7.71, 36.81], [-0.54, -9.63, 36.78], [3.93, -10.06, 34.99], [2.77, -8.2, 34.93], [-0.26, -10.01, 34.92], [0.58, -11.69, 34.82], [-1.93, -10.1, 34.07], [2.93, -5.15, 34.05], [-0.08, -6.85, 34.05], [0.89, -8.79, 33.99], [-0.58, -12.62, 32.16], [-1.67, -10.75, 31.99], [1.17, -9.13, 32.09], [2.02, -10.82, 32.01], [-0.46, -9.22, 31.21], [-1.47, -7.81, 31.55], [1.38, -6.1, 31.21], [2.36, -7.94, 31.3]], "relaxed_positions_A": [[1.88, -10.3, 6.94], [0.02, -11.37, 8.87], [3.91, -11.41, 8.8], [3.96, -9.1, 10.31], [1.96, -12.53, 10.38], [2.0, -10.23, 11.88], [5.89, -10.26, 11.85], [3.95, -11.39, 14.11], [0.0, -11.39, 14.11], [1.97, -12.53, 16.36], [3.95, -9.11, 16.36], [5.92, -10.25, 17.84], [1.97, -10.25, 17.84], [3.95, -11.39, 19.32], [0.0, -11.39, 19.32], [3.95, -9.11, 21.58], [1.97, -12.53, 21.58], [1.97, -10.24, 23.85], [0.02, -13.62, 23.84], [0.03, -11.4, 25.34], [3.99, -11.4, 25.32], [3.97, -9.09, 26.78], [2.01, -12.5, 26.82], [2.1, -10.1, 28.63], [-0.09, -6.88, 6.94], [-1.95, -7.95, 8.87], [1.94, -7.99, 8.8], [1.99, -5.68, 10.31], [-0.02, -9.12, 10.38], [0.03, -6.81, 11.88], [3.91, -6.85, 11.85], [1.97, -7.97, 14.11], [-1.97, -7.97, 14.11], [0.0, -9.11, 16.36], [1.97, -5.69, 16.36], [3.95, -6.83, 17.84], [0.0, -6.83, 17.84], [1.97, -7.97, 19.32], [-1.97, -7.97, 19.32], [1.97, -5.69, 21.58], [0.0, -9.11, 21.58], [0.01, -6.84, 23.85], [-1.9, -10.21, 23.86], [-1.96, -7.96, 25.32], [2.04, -7.95, 25.28], [2.0, -5.67, 26.76], [0.09, -9.05, 26.89], [0.1, -6.72, 28.49], [-2.07, -3.47, 6.94], [-3.92, -4.54, 8.87], [-0.04, -4.57, 8.8], [0.01, -2.27, 10.31], [-1.99, -5.7, 10.38], [-1.94, -3.39, 11.88], [1.94, -3.43, 11.85], [0.0, -4.56, 14.11], [-3.95, -4.56, 14.11], [-1.97, -5.69, 16.36], [0.0, -2.28, 16.36], [1.97, -3.42, 17.84], [-1.97, -3.42, 17.84], [0.0, -4.56, 19.32], [-3.95, -4.56, 19.32], [0.0, -2.28, 21.58], [-1.97, -5.69, 21.58], [-1.97, -3.44, 23.81], [-3.88, -6.84, 23.83], [-3.98, -4.54, 25.29], [0.03, -4.51, 25.28], [0.01, -2.28, 26.74], [-1.92, -5.67, 26.83], [-2.01, -3.42, 28.68], [3.85, -13.72, 6.94], [2.0, -14.79, 8.87], [5.88, -14.82, 8.8], [5.93, -12.52, 10.31], [3.93, -15.95, 10.38], [3.98, -13.64, 11.88], [7.86, -13.68, 11.85], [5.92, -14.81, 14.11], [1.97, -14.81, 14.11], [3.95, -15.94, 16.36], [5.92, -12.53, 16.36], [7.89, -13.67, 17.84], [3.95, -13.67, 17.84], [5.92, -14.81, 19.32], [1.97, -14.81, 19.32], [5.92, -12.53, 21.58], [3.95, -15.94, 21.58], [3.93, -13.66, 23.81], [1.99, -17.07, 23.8], [1.95, -14.81, 25.33], [5.93, -14.79, 25.3], [5.92, -12.54, 26.76], [-3.95, -2.3, 26.72], [3.92, -13.73, 28.82], [-2.75, -1.72, 49.0], [4.05, -13.65, 49.01], [1.06, -15.44, 48.76], [7.7, -13.6, 49.06], [5.2, -12.01, 48.33], [4.17, -10.43, 48.25], [1.07, -12.2, 48.29], [2.14, -14.08, 48.12], [-1.25, -0.91, 46.32], [5.46, -12.76, 46.26], [2.47, -14.52, 46.24], [3.27, -16.2, 46.22], [0.75, -14.62, 45.47], [-0.28, -13.05, 45.38], [2.58, -11.36, 45.38], [3.6, -13.29, 45.31], [-5.74, -3.5, 43.52], [1.0, -15.32, 43.48], [3.92, -13.69, 43.44], [4.76, -15.37, 43.35], [2.21, -13.78, 42.63], [1.17, -12.22, 42.54], [4.06, -10.55, 42.5], [5.07, -12.47, 42.47], [-4.29, -2.66, 40.67], [2.45, -14.49, 40.64], [5.37, -12.85, 40.6], [6.21, -14.53, 40.51], [3.67, -12.94, 39.79], [2.62, -11.38, 39.7], [5.52, -9.71, 39.66], [6.53, -11.63, 39.62], [-2.83, -1.82, 37.83], [3.91, -13.65, 37.8], [6.83, -12.01, 37.76], [7.66, -13.69, 37.67], [5.12, -12.1, 36.95], [4.07, -10.54, 36.86], [1.05, -12.28, 36.82], [2.06, -14.21, 36.78], [-1.37, -0.97, 34.99], [5.38, -12.77, 34.92], [2.34, -14.58, 34.92], [3.18, -16.26, 34.82], [0.67, -14.67, 34.06], [5.52, -9.72, 34.04], [2.51, -11.42, 34.05], [3.49, -13.36, 34.0], [-5.88, -3.52, 32.15], [6.83, -11.9, 31.96], [3.76, -13.69, 32.1], [4.63, -15.37, 31.97], [2.14, -13.78, 31.21], [1.11, -12.37, 31.54], [3.93, -10.6, 31.2], [4.9, -12.44, 31.3], [-0.12, -6.28, 49.0], [-1.21, -4.54, 49.01], [-4.2, -6.33, 48.76], [2.44, -4.49, 49.06], [-0.06, -2.9, 48.33], [-1.09, -1.32, 48.25], [-4.19, -3.09, 48.29], [-3.12, -4.97, 48.12], [1.38, -5.47, 46.32], [0.2, -3.65, 46.26], [-2.79, -5.41, 46.24], [-1.99, -7.09, 46.22], [-4.51, -5.5, 45.47], [-5.54, -3.94, 45.38], [-2.68, -2.25, 45.38], [-1.66, -4.18, 45.31], [-3.11, -8.05, 43.52], [-4.26, -6.21, 43.48], [-1.34, -4.58, 43.44], [-0.5, -6.26, 43.35], [-3.05, -4.67, 42.63], [-4.09, -3.11, 42.54], [-1.2, -1.43, 42.5], [-0.19, -3.36, 42.47], [-1.66, -7.22, 40.67], [-2.81, -5.37, 40.64], [0.11, -3.74, 40.6], [0.95, -5.42, 40.51], [-1.6, -3.83, 39.79], [-2.64, -2.27, 39.7], [0.26, -0.59, 39.66], [1.27, -2.52, 39.62], [-0.2, -6.38, 37.83], [-1.36, -4.53, 37.8], [1.57, -2.9, 37.76], [2.4, -4.58, 37.67], [-0.14, -2.99, 36.95], [-1.19, -1.43, 36.86], [-4.21, -3.17, 36.82], [-3.2, -5.1, 36.78], [1.26, -5.52, 34.99], [0.12, -3.67, 34.92], [-2.92, -5.47, 34.92], [-2.09, -7.16, 34.82], [-4.59, -5.56, 34.06], [0.26, -0.61, 34.04], [-2.75, -2.31, 34.04], [-1.77, -4.25, 34.0], [-3.24, -8.11, 32.14], [-4.31, -6.23, 31.98], [-1.48, -4.61, 32.09], [-0.63, -6.29, 32.01], [-3.12, -4.66, 31.22], [-4.15, -3.25, 31.55], [-1.27, -1.56, 31.24], [-0.3, -3.38, 31.33], [2.51, -10.83, 49.0], [1.42, -9.09, 49.01], [-1.57, -10.88, 48.76], [5.07, -9.04, 49.06], [2.57, -7.45, 48.33], [1.54, -5.87, 48.25], [-1.56, -7.64, 48.29], [-0.49, -9.52, 48.12], [4.01, -10.02, 46.32], [2.83, -8.2, 46.26], [-0.16, -9.97, 46.24], [0.64, -11.65, 46.22], [-1.88, -10.06, 45.47], [-2.91, -8.49, 45.38], [-0.05, -6.8, 45.38], [0.97, -8.73, 45.31], [-0.48, -12.61, 43.52], [-1.63, -10.77, 43.48], [1.29, -9.14, 43.44], [2.13, -10.81, 43.35], [-0.42, -9.22, 42.63], [-1.46, -7.67, 42.54], [1.43, -5.99, 42.5], [2.44, -7.91, 42.47], [0.98, -11.77, 40.67], [-0.18, -9.93, 40.64], [2.74, -8.3, 40.6], [3.58, -9.97, 40.51], [1.03, -8.38, 39.79], [-0.01, -6.83, 39.7], [2.89, -5.15, 39.66], [3.9, -7.08, 39.62], [2.43, -10.93, 37.83], [1.27, -9.09, 37.8], [4.2, -7.46, 37.76], [5.03, -9.13, 37.67], [2.49, -7.54, 36.95], [1.44, -5.99, 36.86], [-1.58, -7.73, 36.82], [-0.57, -9.65, 36.78], [3.9, -10.08, 35.0], [2.74, -8.22, 34.92], [-0.29, -10.03, 34.92], [0.54, -11.71, 34.83], [-1.96, -10.12, 34.07], [2.89, -5.17, 34.04], [-0.12, -6.87, 34.04], [0.86, -8.81, 34.0], [-0.61, -12.65, 32.16], [-1.69, -10.77, 31.98], [1.14, -9.15, 32.09], [1.98, -10.84, 32.03], [-0.48, -9.23, 31.2], [-1.51, -7.82, 31.53], [1.34, -6.13, 31.18], [2.33, -7.96, 31.31]], "largest_force_eV_per_A": 0.015}, "notes_on_the_results": {"warnings": ["TlErS₂'s bare levels, and so the dipole, are those of its partly filled plane, and may be far from a real surface's. So may the line-up, where the crystals hardly bond."]}, "run_times": ["structure search with the learned potential PET-MAD and D3 (264 atoms): 611 s on 16 vCPUs (AMD EPYC).", "r²SCAN+rVV10 potentials and edges of a bulk crystal in our DFT code, 2 runs (4 to 8 atoms): 5 s each on 16 vCPUs (AMD EPYC).", "HSE06 band edges of a bulk crystal in our DFT code (4 atoms): 23 s on 16 vCPUs (AMD EPYC).", "HSE06 band edges of a bulk crystal in our DFT code (8 atoms): 9 s on 16 vCPUs (AMD EPYC).", "r²SCAN+rVV10 relaxation of a slab in our DFT code, 3 runs (96 to 264 atoms): 96 to 1,288 s each on 16 vCPUs (AMD EPYC, Intel Xeon).", "r²SCAN+rVV10 single point of a slab in our DFT code (264 atoms): 207 s on 60 vCPUs (Intel Xeon).", "r²SCAN+rVV10 single point of a slab in our DFT code, 2 runs (96 to 168 atoms): 52 to 128 s each on 16 vCPUs (AMD EPYC, Intel Xeon)."]}